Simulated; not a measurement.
{"series": "Reactions at a model of an amino group (silicon nitride, as Si(NH2)4), at its H–NHSi(NH2)3: addition", "what_changes": "the molecule", "about": "These values are gathered from the members' own records, and the series may have further members that aren't given here. A pair of members is compared in the methods that have both. The methods disagree on it if two put it in opposite orders, each by more than any stated margin, and it's otherwise too close to tell if one is within that margin. Signs are counted likewise. A percentage is null where the mean size is within the margin. Agreement between methods doesn't show that they're right.", "quantities": [{"quantity": "the reaction's enthalpy at 298 K, in kJ/mol", "methods_and_checks": ["Single points in def2-TZVPD in PySCF, on ωB97X-D3(BJ) structures (or in a few cases ωB97X-V's) that the learned potential OrbMol-v2 proposed, with harmonic thermal terms. Each is one reaction of free molecules in the gas, which was listed by rule, and the pair may react faster in another way. Against measurements on small molecules, ωB97M-V missed three of our five marks. Its reaction enthalpies are off by 7 kJ/mol on average (8%) in 27 cases with no transition metal, which passed, and by 20 (24%) in 14 with one, which missed. Its 16 rates of abstraction are off threefold on average, which passed. Its 12 other rates are off twentyfold, and their changes between like cases by 106%, which missed. The worst are its only two of transition metals: Ti(NMe2)4 with NH3 is ten million times too slow, for no known reason, and Fe(CO)4 with H2, which changes spin, 20,000 times too fast. Its 20 activation energies are off by 7 kJ/mol (42%), which missed. In that order CCSD(T), which lacks that Ti case, is off by 6%, 16%, elevenfold, eightfold and 21%. Four more cases have no calculated rate. Nearly all the rates are of silanes and germanes, and none is of Mo, W, Ru, Rh or Ir, nor of an exchange between centres, a silylation, an addition to an oxo or a transfer of O. The second reactant is a small molecule that stands for one site of a surface, and its other groups only cap the bonds that would go on into the solid. It's free in the gas, so it lacks the solid's stiffness, crowding and neighbouring sites, and a cap that bends round and binds can set a value or a trend. Each molecule is taken as a monomer, though some dimerise, as many of Al's do. No site's model was checked against a measurement on a surface. So a small difference between two sites may be chance."], "members": [{"member": "MoO2Br2 + Si(NH2)4 → MoO(NHSi(NH2)3)(OH)Br2", "note": "In the product the new group has bent back and binds the metal again (Mo–N 2.48 Å, order 0.34), which lowers its enthalpy and entropy. A surface may not allow that, unless it's by a neighbouring group of the site itself.", "ωB97M-V": -36.5, "PW6B95-D3(BJ)": -38.1, "PBE0-D3(BJ)": -38.7, "r²SCAN-D4": -32.3}, {"member": "MoOF4 + Si(NH2)4 → Mo(NHSi(NH2)3)(OH)F4", "note": "In the product the new group has bent back and binds the metal again (Mo–N 2.27 Å, order 0.60), which lowers its enthalpy and entropy. A surface may not allow that, unless it's by a neighbouring group of the site itself. Its own record has other doubts.", "ωB97M-V": 42.2, "PW6B95-D3(BJ)": 27.2, "PBE0-D3(BJ)": 33.0, "r²SCAN-D4": 20.5}, {"member": "RuO4 + Si(NH2)4 → RuO3(NHSi(NH2)3)(OH)", "note": "Its own record has doubts.", "ωB97M-V": 88.0, "PW6B95-D3(BJ)": 78.1, "PBE0-D3(BJ)": 78.8, "r²SCAN-D4": 72.2}], "agreement": {"margin": 4.0, "all methods": {"on_each_member's_sign": {"agree": 3, "disagree": 0}, "on_each_pair's_order": {"agree": 3, "disagree": 0}}, "PW6B95-D3(BJ) against ωB97M-V": {"on_each_member's_sign": {"agree": 3, "disagree": 0}, "on_each_pair's_order": {"agree": 3, "disagree": 0}, "mean_difference": -8.83, "mean_absolute_difference_as_percent_of_the_mean_size": 15.9, "mean_absolute_difference_in_changes_between_members_as_percent_of_their_mean_size": 10.8}, "PBE0-D3(BJ) against ωB97M-V": {"on_each_member's_sign": {"agree": 3, "disagree": 0}, "on_each_pair's_order": {"agree": 3, "disagree": 0}, "mean_difference": -6.87, "mean_absolute_difference_as_percent_of_the_mean_size": 12.4, "mean_absolute_difference_in_changes_between_members_as_percent_of_their_mean_size": 5.6}, "r²SCAN-D4 against ωB97M-V": {"on_each_member's_sign": {"agree": 3, "disagree": 0}, "on_each_pair's_order": {"agree": 3, "disagree": 0}, "mean_difference": -11.1, "mean_absolute_difference_as_percent_of_the_mean_size": 25.0, "mean_absolute_difference_in_changes_between_members_as_percent_of_their_mean_size": 20.8}}}, {"quantity": "the enthalpy of the fastest path's highest saddle over the free reactants at 298 K, in kJ/mol", "methods_and_checks": ["Single points in def2-TZVPD in PySCF, on ωB97X-D3(BJ) structures (or in a few cases ωB97X-V's) that the learned potential OrbMol-v2 proposed, with harmonic thermal terms. Each is one reaction of free molecules in the gas, which was listed by rule, and the pair may react faster in another way. Against measurements on small molecules, ωB97M-V missed three of our five marks. Its reaction enthalpies are off by 7 kJ/mol on average (8%) in 27 cases with no transition metal, which passed, and by 20 (24%) in 14 with one, which missed. Its 16 rates of abstraction are off threefold on average, which passed. Its 12 other rates are off twentyfold, and their changes between like cases by 106%, which missed. The worst are its only two of transition metals: Ti(NMe2)4 with NH3 is ten million times too slow, for no known reason, and Fe(CO)4 with H2, which changes spin, 20,000 times too fast. Its 20 activation energies are off by 7 kJ/mol (42%), which missed. In that order CCSD(T), which lacks that Ti case, is off by 6%, 16%, elevenfold, eightfold and 21%. Four more cases have no calculated rate. Nearly all the rates are of silanes and germanes, and none is of Mo, W, Ru, Rh or Ir, nor of an exchange between centres, a silylation, an addition to an oxo or a transfer of O. The second reactant is a small molecule that stands for one site of a surface, and its other groups only cap the bonds that would go on into the solid. It's free in the gas, so it lacks the solid's stiffness, crowding and neighbouring sites, and a cap that bends round and binds can set a value or a trend. Each molecule is taken as a monomer, though some dimerise, as many of Al's do. No site's model was checked against a measurement on a surface. So a small difference between two sites may be chance."], "members": [{"member": "MoO2Br2 + Si(NH2)4 → MoO(NHSi(NH2)3)(OH)Br2", "note": "The highest saddle is also held by another of the model's groups (Mo–N 2.45 Å, order 0.35). Unless that is a neighbouring group of the site itself, a surface may not offer it, so the saddle may lie too low.", "ωB97M-V": 55.5, "PW6B95-D3(BJ)": 50.0, "PBE0-D3(BJ)": 44.4, "r²SCAN-D4": 44.5}, {"member": "MoOF4 + Si(NH2)4 → Mo(NHSi(NH2)3)(OH)F4", "note": "The highest saddle is also held by another of the model's groups (Mo–N 2.25 Å, order 0.63). Unless that is a neighbouring group of the site itself, a surface may not offer it, so the saddle may lie too low. Its own record has other doubts.", "ωB97M-V": 89.6, "PW6B95-D3(BJ)": 76.7, "PBE0-D3(BJ)": 76.9, "r²SCAN-D4": 62.7}, {"member": "RuO4 + Si(NH2)4 → RuO3(NHSi(NH2)3)(OH)", "note": "Its own record has doubts.", "ωB97M-V": 130.1, "PW6B95-D3(BJ)": 123.2, "PBE0-D3(BJ)": 116.1, "r²SCAN-D4": 102.3}], "agreement": {"margin": 4.0, "all methods": {"on_each_member's_sign": {"agree": 3, "disagree": 0}, "on_each_pair's_order": {"agree": 3, "disagree": 0}}, "PW6B95-D3(BJ) against ωB97M-V": {"on_each_member's_sign": {"agree": 3, "disagree": 0}, "on_each_pair's_order": {"agree": 3, "disagree": 0}, "mean_difference": -8.43, "mean_absolute_difference_as_percent_of_the_mean_size": 9.2, "mean_absolute_difference_in_changes_between_members_as_percent_of_their_mean_size": 9.9}, "PBE0-D3(BJ) against ωB97M-V": {"on_each_member's_sign": {"agree": 3, "disagree": 0}, "on_each_pair's_order": {"agree": 3, "disagree": 0}, "mean_difference": -12.6, "mean_absolute_difference_as_percent_of_the_mean_size": 13.7, "mean_absolute_difference_in_changes_between_members_as_percent_of_their_mean_size": 3.9}, "r²SCAN-D4 against ωB97M-V": {"on_each_member's_sign": {"agree": 3, "disagree": 0}, "on_each_pair's_order": {"agree": 3, "disagree": 0}, "mean_difference": -21.9, "mean_absolute_difference_as_percent_of_the_mean_size": 23.9, "mean_absolute_difference_in_changes_between_members_as_percent_of_their_mean_size": 22.5}}}]}